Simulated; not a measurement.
{"material": "amorphous Ge₃₄As₅Te₆₁", "family": "chalcogenide glasses", "design": {"Ge": 34, "As": 5, "Sb": 0, "Si": 0, "Ga": 0, "chalcogens": {"Te": 100}}, "nominal_atomic_percent": {"Ge": 34, "As": 5, "Te": 61.0}, "method": "One small cell of this glass, which a learned potential quenched from the melt. r²SCAN-D3 in the DFT code relaxed the atoms without spin, in a cell whose volume the potential had set, and HSE06 was run on the result. A gap lies between a cell's highest filled and lowest empty levels at Γ. The gap without tail states leaves about four orbitals per hundred atoms out of each band. The formation energy is from the elements' crystals, with no correction. The quench is many orders of magnitude faster than any real melt's, and the glass has no hydrogen or pores, so a deposited film may be denser or lighter. This composition may crystallise or unmix when it is really melted. In tests r²SCAN-D3 lowered the potential's resting cells by 20 to 75 meV/atom, so the potential's structures are approximate.", "check_against_measurements": "None of these values has been checked against measurements.", "atoms_in_the_cell": {"As": 4, "Ge": 27, "Te": 48}, "shows_crystalline_order": false, "formation_energy_ev_per_atom": 0.059, "r2scan_gap_ev": 0.428, "r2scan_gap_without_tail_states_ev": 0.911, "hse06_gap_ev": 0.636, "hse06_gap_without_tail_states_ev": 1.242, "relaxation": {"converged": true, "steps": 22, "energy_change_ev": -2.358, "largest_force_left_ev_per_angstrom": 0.046}, "structure_from_the_learned_potential": {"cubic_cell_side_angstrom": 13.817, "positions_angstrom": {"As": [[5.85, 2.274, 3.975], [4.938, 1.215, 0.724], [5.707, 9.15, 2.937], [5.431, 12.914, 13.273]], "Ge": [[8.388, 5.157, 9.181], [7.763, 10.767, 10.867], [8.505, 1.175, 12.769], [5.478, 3.157, 13.004], [5.599, 7.284, 13.177], [12.496, 5.857, 9.164], [10.786, 0.488, 11.969], [0.029, 11.596, 4.212], [5.429, 7.266, 10.549], [7.969, 8.937, 1.899], [7.736, 2.62, 5.694], [13.102, 0.625, 6.447], [10.323, 12.083, 2.343], [7.328, 8.714, 7.437], [9.83, 10.681, 4.387], [5.763, 6.981, 6.343], [3.186, 13.167, 12.338], [9.911, 8.757, 8.352], [13.659, 5.053, 0.805], [8.102, 12.794, 6.976], [11.122, 3.27, 3.416], [2.642, 0.46, 4.189], [13.222, 4.273, 4.528], [13.794, 12.052, 10.746], [0.597, 12.753, 0.969], [2.798, 5.096, 12.002], [10.75, 0.843, 2.345]], "Te": [[8.105, 1.0, 1.53], [0.362, 4.172, 12.196], [5.403, 13.573, 4.609], [2.521, 11.842, 2.685], [6.306, 4.654, 7.438], [1.289, 4.004, 2.704], [5.617, 6.648, 3.714], [3.272, 7.223, 7.16], [11.072, 5.621, 11.501], [4.215, 5.183, 0.502], [13.044, 6.881, 5.163], [0.479, 10.639, 8.577], [11.398, 11.725, 11.8], [8.733, 2.446, 8.957], [1.293, 8.046, 3.717], [3.706, 3.073, 5.166], [12.291, 1.257, 0.137], [13.348, 0.464, 3.71], [0.221, 7.633, 0.619], [11.752, 10.993, 6.059], [8.962, 4.478, 4.246], [10.341, 6.064, 7.442], [8.026, 6.913, 0.278], [5.83, 0.152, 7.423], [8.636, 11.082, 0.569], [7.372, 10.652, 5.57], [6.666, 0.069, 11.187], [11.111, 4.806, 1.28], [9.844, 8.216, 3.555], [11.743, 8.002, 12.89], [12.543, 10.782, 1.798], [9.592, 0.524, 5.502], [0.116, 3.186, 6.776], [2.864, 9.427, 5.621], [0.525, 0.727, 10.155], [4.478, 9.32, 0.606], [1.704, 13.11, 6.426], [3.152, 13.659, 9.803], [9.48, 11.838, 8.971], [11.319, 1.957, 9.822], [1.589, 11.081, 12.669], [8.003, 3.745, 12.604], [8.962, 8.276, 10.828], [2.359, 1.359, 0.028], [2.798, 7.458, 10.949], [5.694, 9.805, 9.313], [12.612, 8.62, 9.527], [4.286, 3.403, 10.691]]}}, "structure_relaxed_by_dft": {"cubic_cell_side_angstrom": 13.817, "positions_angstrom": {"As": [[5.953, 2.429, 3.867], [4.709, 1.426, 0.547], [5.731, 9.09, 2.909], [5.171, 12.912, 13.527]], "Ge": [[8.686, 4.922, 8.971], [7.829, 10.849, 10.772], [8.316, 1.202, 12.522], [5.166, 3.181, 12.617], [5.769, 7.231, 12.898], [12.577, 5.873, 9.466], [10.679, 0.675, 11.928], [0.134, 11.368, 4.457], [5.093, 7.25, 9.962], [7.964, 8.572, 2.017], [7.808, 2.498, 5.653], [13.224, 0.399, 6.451], [10.265, 11.929, 2.301], [7.643, 8.711, 7.311], [10.03, 10.557, 4.421], [6.0, 6.996, 6.226], [3.044, 13.198, 12.306], [10.24, 8.638, 8.465], [13.684, 5.289, 1.079], [8.05, 12.798, 6.868], [11.187, 3.331, 3.475], [2.631, 0.419, 4.075], [13.311, 4.24, 4.706], [13.547, 12.044, 10.694], [0.697, 13.035, 1.115], [2.54, 5.46, 11.937], [10.593, 0.734, 2.289]], "Te": [[7.97, 1.055, 1.222], [0.132, 4.524, 12.376], [5.377, 13.675, 4.461], [2.971, 12.145, 2.332], [6.436, 4.627, 7.392], [1.327, 3.995, 2.801], [5.344, 6.578, 3.719], [3.675, 6.802, 7.44], [10.887, 6.166, 11.635], [4.193, 5.227, 0.243], [13.125, 6.924, 5.336], [0.454, 10.362, 8.822], [11.153, 11.874, 11.789], [9.033, 2.266, 8.505], [1.398, 8.358, 4.185], [4.235, 3.593, 5.259], [12.095, 1.429, 0.106], [13.236, 0.397, 3.681], [0.546, 7.797, 0.805], [11.964, 10.698, 6.196], [9.032, 4.456, 4.404], [10.685, 6.029, 7.473], [7.917, 6.503, 0.482], [5.722, 0.101, 7.207], [8.748, 10.627, 0.568], [7.501, 10.672, 5.405], [6.553, 13.476, 11.248], [11.143, 5.112, 1.564], [9.802, 8.042, 3.781], [11.76, 8.661, 0.18], [12.595, 10.763, 1.878], [9.39, 0.366, 5.065], [0.352, 2.988, 6.783], [2.743, 9.243, 6.494], [0.457, 0.599, 9.834], [4.567, 9.078, 0.574], [1.845, 12.801, 6.267], [3.047, 13.419, 9.725], [9.446, 12.079, 8.935], [11.421, 2.162, 9.903], [1.315, 11.274, 12.732], [7.631, 3.673, 11.879], [8.796, 7.772, 10.606], [2.124, 1.491, 13.573], [2.667, 7.875, 11.064], [5.818, 9.86, 9.029], [12.646, 8.534, 10.233], [3.722, 3.656, 10.465]]}}, "run_times": ["a learned potential's quench at 0.5 K/ps in LAMMPS, 4 melts to a run, 4 runs (400 atoms): 5,965 to 6,029 s each on 4 vCPUs (AMD EPYC).", "a learned potential's quench of 6 small cells in LAMMPS (80 atoms): 280 s on 4 vCPUs (AMD EPYC).", "r²SCAN-D3 relaxation, 6 runs (79 to 80 atoms): 212 to 357 s each on 16 vCPUs (AMD EPYC, Intel Xeon).", "r²SCAN-D3 single point, 6 runs (79 to 80 atoms): 10 to 18 s each on 16 vCPUs (AMD EPYC).", "HSE06 single point, 6 runs (79 to 80 atoms): 38 to 54 s each on 16 vCPUs (AMD EPYC, Intel Xeon)."]}